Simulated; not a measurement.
{"series": "O replaced by 2 F (1/4 for each (1×1) cell), on bare (001) faces of the class: oxide", "what_changes": "the material, and with it the slab's cell and thickness", "about": "These values are gathered from the members' own records, and the series may have further members that aren't given here. A pair of members is compared in the methods that have both. The methods disagree on it if two put it in opposite orders, each by more than any stated margin, and it's otherwise too close to tell if one is within that margin. Signs are counted likewise. A percentage is null where the mean size is within the margin. Agreement between methods doesn't show that they're right.", "quantities": [{"quantity": "the mean energy of O(surface) + 2 HF(g) → 2 F(surface) + H₂O(g), in eV", "methods_and_checks": ["r²SCAN+rVV10, on the lowest structures that a search on learned potentials and DFT's relaxations found. A mean or a change counts from the starting surface. RPBE, rev-vdW-DF2 and HSE06 are single points on the r²SCAN+rVV10 structures and lattice, and of those only rev-vdW-DF2 has dispersion. The cell keeps the untreated lattice, so a modified layer can be strained. Energies have no zero-point, thermal or spin–orbit terms, and none is a barrier. These values haven't been checked against measurements. The starting surface is a rearranged form, which a search with nothing added found below the surface as it was first made."], "members": [{"member": "a rearranged form of bare monoclinic HfO₂(001), at 0.9 per nm²", "note": "Back bonds broken in the cell, besides those of the atoms that were exchanged: 1. Added atoms that lie beneath a neighbour: 0. New bonds among the surface's own atoms: 1 Hf–O.", "r²SCAN+rVV10": -3.12, "RPBE": -2.5, "rev-vdW-DF2": -2.86, "HSE06": -2.77}, {"member": "a rearranged form of bare monoclinic ZrO₂(001), at 0.9 per nm²", "note": "Back bonds broken in the cell, besides those of the atoms that were exchanged: 1. Added atoms that lie beneath a neighbour: 0. New bonds among the surface's own atoms: 1 Zr–O. A structure with no broken back bond, and no added atom beneath a neighbour, is within 0.01 eV for each added atom, which is too near to rank.", "r²SCAN+rVV10": -3.08, "RPBE": -2.46, "rev-vdW-DF2": -2.82, "HSE06": -2.7}], "agreement": {"margin": 0.03, "all methods": {"on_each_member's_sign": {"agree": 2, "disagree": 0}, "on_each_pair's_order": {"agree": 1, "disagree": 0}}, "RPBE against r²SCAN+rVV10": {"on_each_member's_sign": {"agree": 2, "disagree": 0}, "on_each_pair's_order": {"agree": 1, "disagree": 0}, "mean_difference": 0.62, "mean_absolute_difference_as_percent_of_the_mean_size": 20.0, "mean_absolute_difference_in_changes_between_members_as_percent_of_their_mean_size": 0.0}, "rev-vdW-DF2 against r²SCAN+rVV10": {"on_each_member's_sign": {"agree": 2, "disagree": 0}, "on_each_pair's_order": {"agree": 1, "disagree": 0}, "mean_difference": 0.26, "mean_absolute_difference_as_percent_of_the_mean_size": 8.4, "mean_absolute_difference_in_changes_between_members_as_percent_of_their_mean_size": 0.0}, "HSE06 against r²SCAN+rVV10": {"on_each_member's_sign": {"agree": 2, "disagree": 0}, "on_each_pair's_order": {"agree": 1, "disagree": 0}, "mean_difference": 0.365, "mean_absolute_difference_as_percent_of_the_mean_size": 11.8, "mean_absolute_difference_in_changes_between_members_as_percent_of_their_mean_size": 75.0}}}, {"quantity": "the rise of the vacuum level over the slab's inside, in eV", "methods_and_checks": ["r²SCAN+rVV10, on the lowest structures that a search on learned potentials and DFT's relaxations found. A mean or a change counts from the starting surface. RPBE, rev-vdW-DF2 and HSE06 are single points on the r²SCAN+rVV10 structures and lattice, and of those only rev-vdW-DF2 has dispersion. The cell keeps the untreated lattice, so a modified layer can be strained. Energies have no zero-point, thermal or spin–orbit terms, and none is a barrier. These values haven't been checked against measurements. The starting surface is a rearranged form, which a search with nothing added found below the surface as it was first made. A rebuilt layer's shift of levels depends on the structure that its search ended in, which all the methods share. In 76 such layers a second search moved it by a mean 22% (0.24 eV) in r²SCAN+rVV10, and by up to 2 eV, with a change of sign. It moved 78 plain overlayers' shifts by a mean 4%, and seven of those by 0.05 to 0.5 eV."], "members": [{"member": "a rearranged form of bare monoclinic HfO₂(001), at 0.9 per nm²", "r²SCAN+rVV10": -0.08, "RPBE": -0.07, "rev-vdW-DF2": -0.07, "HSE06": -0.08}, {"member": "a rearranged form of bare monoclinic ZrO₂(001), at 0.9 per nm²", "r²SCAN+rVV10": -0.08, "RPBE": -0.06, "rev-vdW-DF2": -0.07, "HSE06": -0.09}], "agreement": {"margin": 0.03, "all methods": {"on_each_member's_sign": {"agree": 2, "disagree": 0}, "on_each_pair's_order": {"agree": 0, "disagree": 0, "too_close_to_tell": 1}}, "RPBE against r²SCAN+rVV10": {"on_each_member's_sign": {"agree": 2, "disagree": 0}, "on_each_pair's_order": {"agree": 0, "disagree": 0, "too_close_to_tell": 1}, "mean_difference": 0.015, "mean_absolute_difference_as_percent_of_the_mean_size": 18.8, "mean_absolute_difference_in_changes_between_members_as_percent_of_their_mean_size": null}, "rev-vdW-DF2 against r²SCAN+rVV10": {"on_each_member's_sign": {"agree": 2, "disagree": 0}, "on_each_pair's_order": {"agree": 0, "disagree": 0, "too_close_to_tell": 1}, "mean_difference": 0.01, "mean_absolute_difference_as_percent_of_the_mean_size": 12.5, "mean_absolute_difference_in_changes_between_members_as_percent_of_their_mean_size": null}, "HSE06 against r²SCAN+rVV10": {"on_each_member's_sign": {"agree": 2, "disagree": 0}, "on_each_pair's_order": {"agree": 0, "disagree": 0, "too_close_to_tell": 1}, "mean_difference": -0.005, "mean_absolute_difference_as_percent_of_the_mean_size": 6.2, "mean_absolute_difference_in_changes_between_members_as_percent_of_their_mean_size": null}}}]}